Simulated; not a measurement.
{"property": "local vibrational modes of a defect", "host": "zinc-blende InP", "formula": "InP", "defect": "N on a site of P paired with a vacancy of P", "symbol": "N_P–v_P", "charge": "-1", "space_group_of_the_host": "F-43m", "series": ["Local modes of N on a site of P paired with another defect, in zinc-blende InP", "Local modes of N_P–v_P in zinc-blende InP, by charge", "Local modes of N_P–v_P(-1) across hosts"], "method": "Every value is calculated by DFT, and not measured, in the plane-wave PAW program VASP 6.6.1, and is in the meta-GGA r²SCAN unless it's under another method's name. The cell has 64 sites, on the lattice of r²SCAN in our DFT code, with a shifted 2×2×2 k-mesh, a cutoff of 500 eV and the PAW files In_d, N_GW_new and P_GW. Its charge has a uniform background, and its forces no correction for that. Each run began with a rough one in PBEsol, from neutral atoms, whose mismatch in charge can set off a BRMIX warning there. The form and spin that it starts from were the lowest at this charge in HSE06, in a search of many sites, shapes and spins in our DFT code, on an earlier build, in which this charge is stable for some Fermi levels. That leaves out states whose carrier spreads into the host's bands. Such a search misses a lower form in about 4% of cases. r²SCAN relaxed that start, and moved the light atom (N#1) by ±0.02 Å along three axes. The other force constants began as the perfect supercell's in r²SCAN, with guessed springs for new bonds. Those that a local mode needs were then calculated, by further moves along it, until at least 95% of it lay along calculated moves. That analysis is by our own code. To compare methods, r²SCAN, the screened hybrid HSE06 and the GGAs PBEsol and RPBE were each set to relax the defect in a cell of 64 sites with one k-point, and to move it there along the highest of those modes, up to three (only the highest of a degenerate set), allowing for a small change in their shape. All keep that one lattice. Each method's own would change its values. There is no dispersion term, spin–orbit coupling, temperature or zero-point expansion of the lattice.", "lab_check": "For modes of heavier atoms, r²SCAN passed a check against 45 measured lines in semiconductors, with none in an oxide. It found no mode for one. Its harmonic values of the rest were 2.0% off on average and 9% at worst, and its changes between defects in one host were 8% off, with the right sign in 269 of the 270 that were over 3%. HSE06 was about 2% off, and PBEsol and RPBE 3 to 4% too low. Over both H and heavier atoms, 45 isotope shifts were 4.6% off. Most of the measured lines were read in abstracts, reviews and tables, and no mode in a gap of the host's bands was among them.", "known_error": "No larger cell was tried in this host. In silicon, a cell of this size with this k-mesh mostly gave wavenumbers up to 3% lower than one of 216 sites, and another structure for H beside Pt or Ag. Harder PAW files at 950 eV changed 115 defects' modes by 0.5% on average and 7% at most. Moving every atom changed three defects' by at most 0.2%. A mode near a band's edge can count as local in one cell and not in another, and one can be missed if it's weakly localised, above all in a gap, or if it lies mostly on a displaced neighbour. Under 1,000 cm⁻¹ HSE06's values, which come from its forces, are now and then rough. ", "definitions": "A local mode here lies outside the perfect crystal's phonon bands (over 1% above their top, or in a gap and 2.5% clear of them), and has at least 30% of its kinetic energy on the light atoms and their neighbours. The defect's other atoms may have modes of their own, which are given apart, and only where they were calculated and lie over 2% above the bands. The point group is that of the atoms within about 3 Å of the defect, to 0.05 Å. Modes that it makes degenerate are given as one, at their mean, since the cell's shape and its k-points can split them, and can lower the point group too. Wavenumbers are harmonic unless they're called anharmonic, and are for each element's commonest isotope. Whether a mode shows in infrared absorption or Raman scattering isn't calculated. A light atom's force constants and own wavenumbers are with every other atom held, along its three principal axes, and aren't lines of a spectrum. Its quartiles are those of the wavenumbers among which its kinetic energy along that axis is shared once all atoms move. Inside the host's bands these are rough, since they rest mostly on the perfect crystal's force constants, and are no sharp lines. A small v is a vacancy.", "notes": ["In the run with a net spin of 2 μB the energy stopped changing before the density was self-consistent, so that energy is rough."], "structure_in_r²SCAN": {"shape": "One N lies on a 4-fold site of P, with 4 In at 2.23 to 2.29 Å. A 4-fold site of P is empty, 4.25 Å from the N. Of the host's other atoms, these have drawn together: In–In from 4.18 to 3.21 Å and In–In from 4.18 to 3.17 Å.", "point_group": "C1", "atoms_Å": {"N#1": "0.000 0.000 0.000", "In#2": "1.301 -1.348 1.207", "In#3": "-1.283 1.298 1.310", "In#4": "1.241 1.244 -1.402", "In#5": "-1.602 -1.036 -1.270"}, "largest_force_left_eV/Å": 0.006}, "electrons_in_r²SCAN": {"net_spin_μB": 0, "least_gap_within_one_spin_at_the_k_point_eV": 0.85, "energies_of_other_net_spins_above_it_unrelaxed_with_64_sites_and_one_k_point_eV": {"2 μB": 0.83}}, "top_of_the_host's_phonon_bands_in_r²SCAN": "341 cm⁻¹, from the force constants of a perfect cell of 216 sites. Those lack the long-range field of the longest longitudinal optical waves, which may lie higher, or in a gap. Without that field a gap among the optical bands can also close, and a mode in it then isn't listed.", "local_modes": [{"r²SCAN_wavenumber_cm⁻¹": 456, "degeneracy": 1, "lies": "34% above the host's phonon bands", "shares_of_its_kinetic_energy": {"N#1": 0.95, "In#2": 0.02}, "moves_for_a_longest_of_1": {"N#1": "-0.60 0.73 -0.33", "In#2": "0.03 -0.03 0.03"}, "changes_of_bonds_with_those_moves": {"N#1–In#2": 1.02, "N#1–In#3": -0.6, "N#1–In#4": -0.3, "N#1–In#5": -0.28}, "direction_of_N#1's_move": "17° from a ⟨111⟩ direction", "isotopes_in_r²SCAN": [{"change": "¹⁵N in place of ¹⁴N at N#1", "wavenumber_cm⁻¹": 442, "shift_cm⁻¹": -14.6}], "by_method_with_64_sites_and_one_k_point_cm⁻¹": {"r²SCAN": 471, "HSE06": 471, "PBEsol": 461, "RPBE": 460}, "methods'_range_as_%_of_their_mean": 2.3}, {"r²SCAN_wavenumber_cm⁻¹": 442, "degeneracy": 1, "lies": "29% above the host's phonon bands", "shares_of_its_kinetic_energy": {"N#1": 0.94}, "moves_for_a_longest_of_1": {"N#1": "-0.63 -0.17 0.76"}, "changes_of_bonds_with_those_moves": {"N#1–In#2": -0.16, "N#1–In#3": -0.74, "N#1–In#4": 0.96}, "direction_of_N#1's_move": "11° from a ⟨110⟩ direction", "isotopes_in_r²SCAN": [{"change": "¹⁵N in place of ¹⁴N at N#1", "wavenumber_cm⁻¹": 428, "shift_cm⁻¹": -14.1}], "by_method_with_64_sites_and_one_k_point_cm⁻¹": {"r²SCAN": 452, "HSE06": 463, "PBEsol": 456, "RPBE": 447}, "methods'_range_as_%_of_their_mean": 3.5}, {"r²SCAN_wavenumber_cm⁻¹": 395, "degeneracy": 1, "lies": "16% above the host's phonon bands", "shares_of_its_kinetic_energy": {"N#1": 0.91}, "moves_for_a_longest_of_1": {"N#1": "0.50 0.66 0.56"}, "changes_of_bonds_with_those_moves": {"N#1–In#2": -0.2, "N#1–In#3": -0.45, "N#1–In#4": -0.31, "N#1–In#5": 1.01}, "direction_of_N#1's_move": "7° from a ⟨111⟩ direction", "isotopes_in_r²SCAN": [{"change": "¹⁵N in place of ¹⁴N at N#1", "wavenumber_cm⁻¹": 383, "shift_cm⁻¹": -12.0}], "by_method_with_64_sites_and_one_k_point_cm⁻¹": {"r²SCAN": 397, "HSE06": 397, "PBEsol": 364, "RPBE": 383}, "methods'_range_as_%_of_their_mean": 8.8}], "light_atoms_in_r²SCAN": [{"atom": "N#1", "neighbours_Å": {"In#2": 2.228, "In#3": 2.247, "In#4": 2.248, "In#5": 2.292}, "principal_axes": [{"axis": "0.60 -0.74 0.32", "force_constant_eV/Å²": 10.2, "own_wavenumber_cm⁻¹": 446, "quartiles_cm⁻¹": [460, 460, 460]}, {"axis": "0.62 0.17 -0.76", "force_constant_eV/Å²": 9.59, "own_wavenumber_cm⁻¹": 432, "quartiles_cm⁻¹": [440, 440, 440]}, {"axis": "-0.50 -0.66 -0.56", "force_constant_eV/Å²": 7.6, "own_wavenumber_cm⁻¹": 384, "quartiles_cm⁻¹": [400, 400, 400]}]}], "bonds_by_method_with_64_sites_and_one_k_point_Å": {"mean from N#1 to In#2, In#3, In#4 and In#5": {"r²SCAN": 2.248, "HSE06": 2.244, "PBEsol": 2.24, "RPBE": 2.257}}, "host_crystal": {"primitive_cell_Å": ["2.9534 -2.9534 0.0000", "-2.9534 0.0000 -2.9533", "2.9534 2.9534 0.0000"], "supercell_matrices": {"64 sites": [[-2, -4, -2], [-2, 0, 2], [-2, 0, -2]]}}, "run_times": ["r²SCAN relaxation, force constants and local modes, in VASP, in the small cell, on a 2×2×2 k-mesh (63 atoms): 3,994 s on 32 vCPUs (AMD EPYC).", "r²SCAN relaxation and displacements, in VASP, in the small cell (63 atoms): 2,003 s on 16 vCPUs (AMD EPYC).", "HSE06 relaxation and displacements, in VASP, in the small cell (63 atoms): 3,208 s on 32 vCPUs (AMD EPYC).", "PBEsol relaxation and displacements, in VASP, in the small cell (63 atoms): 1,666 s on 16 vCPUs (AMD EPYC).", "RPBE relaxation and displacements, in VASP, in the small cell (63 atoms): 1,123 s on 16 vCPUs (Intel Xeon).", "r²SCAN single point at another spin, in VASP, in the small cell (63 atoms): 446 s on 16 vCPUs (Intel Xeon)."]}